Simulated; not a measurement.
{"series": "Reactions at a model of a silanol beside a methyl (a low-k SiOCH, as Si(OH)(CH3)(OSiH3)2), at its H–OSi(CH3)(OSiH3)2: exchange", "what_changes": "the molecule", "about": "These values are gathered from the members' own records, and the series may have further members that aren't given here. A pair of members is compared in the methods that have both. The methods disagree on it if two put it in opposite orders, each by more than any stated margin, and it's otherwise too close to tell if one is within that margin. Signs are counted likewise. A percentage is null where the mean size is within the margin. Agreement between methods doesn't show that they're right.", "quantities": [{"quantity": "the reaction's enthalpy at 298 K, in kJ/mol", "methods_and_checks": ["Single points in def2-TZVPD in PySCF, on ωB97X-D3(BJ) structures (or in a few cases ωB97X-V's) that the learned potential OrbMol-v2 proposed, with harmonic thermal terms. Each is one reaction of free molecules in the gas, which was listed by rule, and the pair may react faster in another way. Against measurements on small molecules, ωB97M-V missed three of our five marks. Its reaction enthalpies are off by 7 kJ/mol on average (8%) in 27 cases with no transition metal, which passed, and by 20 (24%) in 14 with one, which missed. Its 16 rates of abstraction are off threefold on average, which passed. Its 12 other rates are off twentyfold, and their changes between like cases by 106%, which missed. The worst are its only two of transition metals: Ti(NMe2)4 with NH3 is ten million times too slow, for no known reason, and Fe(CO)4 with H2, which changes spin, 20,000 times too fast. Its 20 activation energies are off by 7 kJ/mol (42%), which missed. In that order CCSD(T), which lacks that Ti case, is off by 6%, 16%, elevenfold, eightfold and 21%. Four more cases have no calculated rate. Nearly all the rates are of silanes and germanes, and none is of Mo, W, Ru, Rh or Ir, nor of an exchange between centres, a silylation, an addition to an oxo or a transfer of O. The second reactant is a small molecule that stands for one site of a surface, and its other groups only cap the bonds that would go on into the solid. It's free in the gas, so it lacks the solid's stiffness, crowding and neighbouring sites, and a cap that bends round and binds can set a value or a trend. Each molecule is taken as a monomer, though some dimerise, as many of Al's do. No site's model was checked against a measurement on a surface. So a small difference between two sites may be chance."], "members": [{"member": "Al(CH3)3 + Si(OH)(CH3)(OSiH3)2 → Al(OSi(CH3)(OSiH3)2)(CH3)2 + CH4", "note": "In the product the new group has bent back and binds the metal again (Al–H 2.09 Å, order 0.17), which lowers its enthalpy and entropy. A surface may not allow that, unless it's by a neighbouring group of the site itself. Its own record has other doubts.", "ωB97M-V": -180.2, "PW6B95-D3(BJ)": -188.0, "PBE0-D3(BJ)": -177.9, "r²SCAN-D4": -186.4}, {"member": "Al(CH3CH(CH3)O)(CH3)2 + Si(OH)(CH3)(OSiH3)2 → Al(OSi(CH3)(OSiH3)2)(CH3)2 + CH3CH(CH3)OH", "note": "The pair has a bound form at -149 kJ/mol in ωB97M-V, far under both the free reactants and the products. Unless only a cap holds that, the molecule may stay on the site instead, or react in another way. In the product the new group has bent back and binds the metal again (Al–H 2.09 Å, order 0.17), which lowers its enthalpy and entropy. A surface may not allow that, unless it's by a neighbouring group of the site itself.", "ωB97M-V": -33.4, "PW6B95-D3(BJ)": -39.2, "PBE0-D3(BJ)": -36.9, "r²SCAN-D4": -35.7}, {"member": "Al(CH3CH(CH3)O)(CH3)2 + Si(OH)(CH3)(OSiH3)2 → Al(OSi(CH3)(OSiH3)2)(CH3CH(CH3)O)(CH3) + CH4", "note": "In the product the new group has bent back and binds the metal again (Al–H 2.09 Å, order 0.18), which lowers its enthalpy and entropy. A surface may not allow that, unless it's by a neighbouring group of the site itself. Its own record has other doubts.", "ωB97M-V": -181.9, "PW6B95-D3(BJ)": -192.0, "PBE0-D3(BJ)": -177.3, "r²SCAN-D4": -185.8}, {"member": "Hf(CH3)2Cp2 + Si(OH)(CH3)(OSiH3)2 → Hf(OSi(CH3)(OSiH3)2)(CH3)2Cp + CpH (Cp is cyclopentadienyl, C5H5)", "note": "Its own record has doubts.", "ωB97M-V": -16.2, "PW6B95-D3(BJ)": -11.3, "PBE0-D3(BJ)": -15.5, "r²SCAN-D4": -21.1}, {"member": "Hf(CH3)2Cp2 + Si(OH)(CH3)(OSiH3)2 → Hf(OSi(CH3)(OSiH3)2)(CH3)Cp2 + CH4 (Cp is cyclopentadienyl, C5H5)", "note": "Its own record has doubts.", "ωB97M-V": -206.7, "PW6B95-D3(BJ)": -216.2, "PBE0-D3(BJ)": -203.3, "r²SCAN-D4": -207.2}, {"member": "Hf(CH3O)3Cp + Si(OH)(CH3)(OSiH3)2 → Hf(OSi(CH3)(OSiH3)2)(CH3O)2Cp + CH3OH (Cp is cyclopentadienyl, C5H5)", "note": "Its own record has doubts.", "ωB97M-V": -39.2, "PW6B95-D3(BJ)": -42.0, "PBE0-D3(BJ)": -37.9, "r²SCAN-D4": -33.5}, {"member": "Hf(CH3O)3Cp + Si(OH)(CH3)(OSiH3)2 → Hf(OSi(CH3)(OSiH3)2)(CH3O)3 + CpH (Cp is cyclopentadienyl, C5H5)", "ωB97M-V": -22.7, "PW6B95-D3(BJ)": -23.5, "PBE0-D3(BJ)": -18.0, "r²SCAN-D4": -22.2}, {"member": "Hf(MeCp)2(CH3)2 + Si(OH)(CH3)(OSiH3)2 → Hf(OSi(CH3)(OSiH3)2)(MeCp)(CH3)2 + MeCpH (MeCp is methylcyclopentadienyl, C6H7)", "note": "Its own record has doubts.", "ωB97M-V": -17.8, "PW6B95-D3(BJ)": -14.3, "PBE0-D3(BJ)": -18.6, "r²SCAN-D4": -24.4}, {"member": "Hf(MeCp)2(CH3)2 + Si(OH)(CH3)(OSiH3)2 → Hf(OSi(CH3)(OSiH3)2)(MeCp)2(CH3) + CH4 (MeCp is methylcyclopentadienyl, C6H7)", "note": "Its own record has doubts.", "ωB97M-V": -211.2, "PW6B95-D3(BJ)": -220.1, "PBE0-D3(BJ)": -208.7, "r²SCAN-D4": -211.8}, {"member": "HfCl4 + Si(OH)(CH3)(OSiH3)2 → Hf(OSi(CH3)(OSiH3)2)Cl3 + HCl", "note": "Its own record has doubts.", "ωB97M-V": -19.6, "PW6B95-D3(BJ)": -22.6, "PBE0-D3(BJ)": -14.3, "r²SCAN-D4": -12.7}, {"member": "HfCp2Cl2 + Si(OH)(CH3)(OSiH3)2 → Hf(OSi(CH3)(OSiH3)2)Cp2Cl + HCl (Cp is cyclopentadienyl, C5H5)", "note": "Its own record has doubts.", "ωB97M-V": -4.6, "PW6B95-D3(BJ)": -4.0, "PBE0-D3(BJ)": 2.0, "r²SCAN-D4": 1.1}, {"member": "HfCp2Cl2 + Si(OH)(CH3)(OSiH3)2 → Hf(OSi(CH3)(OSiH3)2)CpCl2 + CpH (Cp is cyclopentadienyl, C5H5)", "ωB97M-V": -25.4, "PW6B95-D3(BJ)": -19.2, "PBE0-D3(BJ)": -23.9, "r²SCAN-D4": -32.3}, {"member": "HfCpCl3 + Si(OH)(CH3)(OSiH3)2 → Hf(OSi(CH3)(OSiH3)2)Cl3 + CpH (Cp is cyclopentadienyl, C5H5)", "ωB97M-V": 3.0, "PW6B95-D3(BJ)": 2.6, "PBE0-D3(BJ)": 5.4, "r²SCAN-D4": -2.7}, {"member": "HfCpCl3 + Si(OH)(CH3)(OSiH3)2 → Hf(OSi(CH3)(OSiH3)2)CpCl2 + HCl (Cp is cyclopentadienyl, C5H5)", "note": "Its own record has doubts.", "ωB97M-V": -14.4, "PW6B95-D3(BJ)": -14.7, "PBE0-D3(BJ)": -8.9, "r²SCAN-D4": -8.8}, {"member": "HfI4 + Si(OH)(CH3)(OSiH3)2 → Hf(OSi(CH3)(OSiH3)2)I3 + HI", "note": "Its own record has doubts.", "ωB97M-V": -46.8, "PW6B95-D3(BJ)": -43.0, "PBE0-D3(BJ)": -34.7, "r²SCAN-D4": -35.3}, {"member": "MoCl5 + Si(OH)(CH3)(OSiH3)2 → Mo(OSi(CH3)(OSiH3)2)Cl4 + HCl", "note": "Its own record has doubts.", "ωB97M-V": -64.8, "PW6B95-D3(BJ)": -59.0, "PBE0-D3(BJ)": -52.6, "r²SCAN-D4": -46.3}, {"member": "MoH2Cp2 + Si(OH)(CH3)(OSiH3)2 → MoH(OSi(CH3)(OSiH3)2)Cp2 + H2 (Cp is cyclopentadienyl, C5H5)", "ωB97M-V": -8.4, "PW6B95-D3(BJ)": -17.3, "PBE0-D3(BJ)": -0.9, "r²SCAN-D4": -14.9}, {"member": "MoO2Br2 + Si(OH)(CH3)(OSiH3)2 → MoO2(OSi(CH3)(OSiH3)2)Br + HBr", "ωB97M-V": -6.1, "PW6B95-D3(BJ)": -6.7, "PBE0-D3(BJ)": 0.3, "r²SCAN-D4": -1.2}, {"member": "MoOCl4 + Si(OH)(CH3)(OSiH3)2 → MoO(OSi(CH3)(OSiH3)2)Cl3 + HCl", "note": "In the product the new group has bent back and binds the metal again (Mo–O 2.54 Å, order 0.16), which lowers its enthalpy and entropy. A surface may not allow that, unless it's by a neighbouring group of the site itself.", "ωB97M-V": -48.4, "PW6B95-D3(BJ)": -46.7, "PBE0-D3(BJ)": -36.1, "r²SCAN-D4": -33.2}, {"member": "MoOF4 + Si(OH)(CH3)(OSiH3)2 → MoO(OSi(CH3)(OSiH3)2)F3 + HF", "note": "In the product the new group has bent back and binds the metal again (Mo–O 2.50 Å, order 0.18), which lowers its enthalpy and entropy. A surface may not allow that, unless it's by a neighbouring group of the site itself.", "ωB97M-V": -20.0, "PW6B95-D3(BJ)": -28.8, "PBE0-D3(BJ)": -20.0, "r²SCAN-D4": -12.8}, {"member": "Ru(C2H5)Cp(CO)2 + Si(OH)(CH3)(OSiH3)2 → Ru(OSi(CH3)(OSiH3)2)Cp(CO)2 + C2H6 (Cp is cyclopentadienyl, C5H5)", "note": "Its own record has doubts.", "ωB97M-V": -27.4, "PW6B95-D3(BJ)": -30.4, "PBE0-D3(BJ)": -15.9, "r²SCAN-D4": -21.8}, {"member": "Si(CH3)2(N(CH3)2)2 + Si(OH)(CH3)(OSiH3)2 → Si(CH3)(OSiH3)2(OSi(CH3)2(N(CH3)2)) + HN(CH3)2", "note": "Its own record has doubts.", "ωB97M-V": -82.4, "PW6B95-D3(BJ)": -88.6, "PBE0-D3(BJ)": -78.6, "r²SCAN-D4": -81.8}, {"member": "Si(CH3)3(N(CH3)2) + Si(OH)(CH3)(OSiH3)2 → Si(CH3)(OSiH3)2(OSi(CH3)3) + HN(CH3)2", "note": "Its own record has doubts.", "ωB97M-V": -76.2, "PW6B95-D3(BJ)": -82.1, "PBE0-D3(BJ)": -75.3, "r²SCAN-D4": -77.7}, {"member": "Si(CH3)3(NHSi(CH3)3) + Si(OH)(CH3)(OSiH3)2 → Si(CH3)(OSiH3)2(OSi(CH3)3) + Si(CH3)3(NH2)", "ωB97M-V": -61.2, "PW6B95-D3(BJ)": -64.1, "PBE0-D3(BJ)": -58.8, "r²SCAN-D4": -62.7}, {"member": "Si(CH3)3(OCH3) + Si(OH)(CH3)(OSiH3)2 → Si(CH3)(OSiH3)2(OSi(CH3)3) + CH3OH", "ωB97M-V": -26.1, "PW6B95-D3(BJ)": -30.9, "PBE0-D3(BJ)": -28.2, "r²SCAN-D4": -24.8}, {"member": "Si(OCH3)3(CH2CH2CH3) + Si(OH)(CH3)(OSiH3)2 → Si(CH3)(OSiH3)2(OSi(OCH3)2(CH2CH2CH3)) + CH3OH", "ωB97M-V": -40.5, "PW6B95-D3(BJ)": -45.5, "PBE0-D3(BJ)": -39.4, "r²SCAN-D4": -36.6}, {"member": "SiCl(CH3)3 + Si(OH)(CH3)(OSiH3)2 → Si(CH3)(OSiH3)2(OSi(CH3)3) + HCl", "ωB97M-V": -21.1, "PW6B95-D3(BJ)": -23.1, "PBE0-D3(BJ)": -16.2, "r²SCAN-D4": -18.7}, {"member": "SiCl3(CH2CH2CH3) + Si(OH)(CH3)(OSiH3)2 → Si(CH3)(OSiH3)2(OSiCl2(CH2CH2CH3)) + HCl", "note": "Its own record has doubts.", "ωB97M-V": -47.6, "PW6B95-D3(BJ)": -51.1, "PBE0-D3(BJ)": -41.7, "r²SCAN-D4": -43.3}, {"member": "WCl5 + Si(OH)(CH3)(OSiH3)2 → W(OSi(CH3)(OSiH3)2)Cl4 + HCl", "note": "Its own record has doubts.", "ωB97M-V": -66.1, "PW6B95-D3(BJ)": -62.1, "PBE0-D3(BJ)": -55.0, "r²SCAN-D4": -50.4}, {"member": "WF6 + Si(OH)(CH3)(OSiH3)2 → W(OSi(CH3)(OSiH3)2)F5 + HF", "ωB97M-V": -20.0, "PW6B95-D3(BJ)": -30.2, "PBE0-D3(BJ)": -23.9, "r²SCAN-D4": -13.2}], "agreement": {"margin": 4.0, "all methods": {"on_each_member's_sign": {"agree": 26, "disagree": 0, "too_close_to_tell": 4}, "on_each_pair's_order": {"agree": 352, "disagree": 22, "too_close_to_tell": 61}}, "PW6B95-D3(BJ) against ωB97M-V": {"on_each_member's_sign": {"agree": 28, "disagree": 0, "too_close_to_tell": 2}, "on_each_pair's_order": {"agree": 381, "disagree": 3, "too_close_to_tell": 51}, "mean_difference": -2.69, "mean_absolute_difference_as_percent_of_the_mean_size": 8.6, "mean_absolute_difference_in_changes_between_members_as_percent_of_their_mean_size": 10.0}, "PBE0-D3(BJ) against ωB97M-V": {"on_each_member's_sign": {"agree": 26, "disagree": 0, "too_close_to_tell": 4}, "on_each_pair's_order": {"agree": 375, "disagree": 3, "too_close_to_tell": 57}, "mean_difference": 4.09, "mean_absolute_difference_as_percent_of_the_mean_size": 8.7, "mean_absolute_difference_in_changes_between_members_as_percent_of_their_mean_size": 8.8}, "r²SCAN-D4 against ωB97M-V": {"on_each_member's_sign": {"agree": 27, "disagree": 0, "too_close_to_tell": 3}, "on_each_pair's_order": {"agree": 368, "disagree": 2, "too_close_to_tell": 65}, "mean_difference": 2.51, "mean_absolute_difference_as_percent_of_the_mean_size": 10.3, "mean_absolute_difference_in_changes_between_members_as_percent_of_their_mean_size": 13.3}}}, {"quantity": "the enthalpy of the fastest path's highest saddle over the free reactants at 298 K, in kJ/mol", "methods_and_checks": ["Single points in def2-TZVPD in PySCF, on ωB97X-D3(BJ) structures (or in a few cases ωB97X-V's) that the learned potential OrbMol-v2 proposed, with harmonic thermal terms. Each is one reaction of free molecules in the gas, which was listed by rule, and the pair may react faster in another way. Against measurements on small molecules, ωB97M-V missed three of our five marks. Its reaction enthalpies are off by 7 kJ/mol on average (8%) in 27 cases with no transition metal, which passed, and by 20 (24%) in 14 with one, which missed. Its 16 rates of abstraction are off threefold on average, which passed. Its 12 other rates are off twentyfold, and their changes between like cases by 106%, which missed. The worst are its only two of transition metals: Ti(NMe2)4 with NH3 is ten million times too slow, for no known reason, and Fe(CO)4 with H2, which changes spin, 20,000 times too fast. Its 20 activation energies are off by 7 kJ/mol (42%), which missed. In that order CCSD(T), which lacks that Ti case, is off by 6%, 16%, elevenfold, eightfold and 21%. Four more cases have no calculated rate. Nearly all the rates are of silanes and germanes, and none is of Mo, W, Ru, Rh or Ir, nor of an exchange between centres, a silylation, an addition to an oxo or a transfer of O. The second reactant is a small molecule that stands for one site of a surface, and its other groups only cap the bonds that would go on into the solid. It's free in the gas, so it lacks the solid's stiffness, crowding and neighbouring sites, and a cap that bends round and binds can set a value or a trend. Each molecule is taken as a monomer, though some dimerise, as many of Al's do. No site's model was checked against a measurement on a surface. So a small difference between two sites may be chance."], "members": [{"member": "Al(CH3)3 + Si(OH)(CH3)(OSiH3)2 → Al(OSi(CH3)(OSiH3)2)(CH3)2 + CH4", "note": "Its own record has doubts.", "ωB97M-V": -32.2, "PW6B95-D3(BJ)": -37.8, "PBE0-D3(BJ)": -41.0, "r²SCAN-D4": -47.1}, {"member": "Al(CH3CH(CH3)O)(CH3)2 + Si(OH)(CH3)(OSiH3)2 → Al(OSi(CH3)(OSiH3)2)(CH3)2 + CH3CH(CH3)OH", "note": "Its path has no saddle, so no barrier was found beyond the reaction's own enthalpy."}, {"member": "Al(CH3CH(CH3)O)(CH3)2 + Si(OH)(CH3)(OSiH3)2 → Al(OSi(CH3)(OSiH3)2)(CH3CH(CH3)O)(CH3) + CH4", "note": "Its own record has doubts.", "ωB97M-V": -44.1, "PW6B95-D3(BJ)": -49.8, "PBE0-D3(BJ)": -49.6, "r²SCAN-D4": -56.2}, {"member": "Hf(CH3)2Cp2 + Si(OH)(CH3)(OSiH3)2 → Hf(OSi(CH3)(OSiH3)2)(CH3)2Cp + CpH (Cp is cyclopentadienyl, C5H5)", "note": "Its own record has doubts.", "ωB97M-V": 55.9, "PW6B95-D3(BJ)": 60.0, "PBE0-D3(BJ)": 47.4, "r²SCAN-D4": 40.7}, {"member": "Hf(CH3)2Cp2 + Si(OH)(CH3)(OSiH3)2 → Hf(OSi(CH3)(OSiH3)2)(CH3)Cp2 + CH4 (Cp is cyclopentadienyl, C5H5)", "note": "Its own record has doubts.", "ωB97M-V": 0.8, "PW6B95-D3(BJ)": -8.0, "PBE0-D3(BJ)": -3.2, "r²SCAN-D4": -3.6}, {"member": "Hf(CH3O)3Cp + Si(OH)(CH3)(OSiH3)2 → Hf(OSi(CH3)(OSiH3)2)(CH3O)2Cp + CH3OH (Cp is cyclopentadienyl, C5H5)", "note": "Its own record has doubts.", "ωB97M-V": -55.9, "PW6B95-D3(BJ)": -53.0, "PBE0-D3(BJ)": -48.8, "r²SCAN-D4": -52.9}, {"member": "Hf(CH3O)3Cp + Si(OH)(CH3)(OSiH3)2 → Hf(OSi(CH3)(OSiH3)2)(CH3O)3 + CpH (Cp is cyclopentadienyl, C5H5)", "note": "The highest saddle is also held by another of the model's groups (Hf–H 2.51 Å, order 0.12). Unless that is a neighbouring group of the site itself, a surface may not offer it, so the saddle may lie too low.", "ωB97M-V": 17.7, "PW6B95-D3(BJ)": 18.3, "PBE0-D3(BJ)": 14.8, "r²SCAN-D4": 4.3}, {"member": "Hf(MeCp)2(CH3)2 + Si(OH)(CH3)(OSiH3)2 → Hf(OSi(CH3)(OSiH3)2)(MeCp)(CH3)2 + MeCpH (MeCp is methylcyclopentadienyl, C6H7)", "note": "Its own record has doubts.", "ωB97M-V": 48.9, "PW6B95-D3(BJ)": 49.9, "PBE0-D3(BJ)": 41.1, "r²SCAN-D4": 35.1}, {"member": "Hf(MeCp)2(CH3)2 + Si(OH)(CH3)(OSiH3)2 → Hf(OSi(CH3)(OSiH3)2)(MeCp)2(CH3) + CH4 (MeCp is methylcyclopentadienyl, C6H7)", "note": "Its own record has doubts.", "ωB97M-V": 0.0, "PW6B95-D3(BJ)": -12.4, "PBE0-D3(BJ)": -3.9, "r²SCAN-D4": -3.0}, {"member": "HfCl4 + Si(OH)(CH3)(OSiH3)2 → Hf(OSi(CH3)(OSiH3)2)Cl3 + HCl", "note": "The highest saddle is also held by another of the model's groups (Hf–O 2.31 Å, order 0.31). Unless that is a neighbouring group of the site itself, a surface may not offer it, so the saddle may lie too low. Its own record has other doubts.", "ωB97M-V": -33.3, "PW6B95-D3(BJ)": -33.2, "PBE0-D3(BJ)": -30.5, "r²SCAN-D4": -30.8}, {"member": "HfCp2Cl2 + Si(OH)(CH3)(OSiH3)2 → Hf(OSi(CH3)(OSiH3)2)Cp2Cl + HCl (Cp is cyclopentadienyl, C5H5)", "note": "Its own record has doubts.", "ωB97M-V": -15.4, "PW6B95-D3(BJ)": -17.1, "PBE0-D3(BJ)": -14.9, "r²SCAN-D4": -13.1}, {"member": "HfCp2Cl2 + Si(OH)(CH3)(OSiH3)2 → Hf(OSi(CH3)(OSiH3)2)CpCl2 + CpH (Cp is cyclopentadienyl, C5H5)", "ωB97M-V": 41.3, "PW6B95-D3(BJ)": 42.5, "PBE0-D3(BJ)": 35.5, "r²SCAN-D4": 27.3}, {"member": "HfCpCl3 + Si(OH)(CH3)(OSiH3)2 → Hf(OSi(CH3)(OSiH3)2)Cl3 + CpH (Cp is cyclopentadienyl, C5H5)", "note": "The highest saddle is also held by another of the model's groups (Hf–H 2.32 Å, order 0.19). Unless that is a neighbouring group of the site itself, a surface may not offer it, so the saddle may lie too low.", "ωB97M-V": 49.0, "PW6B95-D3(BJ)": 45.1, "PBE0-D3(BJ)": 42.2, "r²SCAN-D4": 33.7}, {"member": "HfCpCl3 + Si(OH)(CH3)(OSiH3)2 → Hf(OSi(CH3)(OSiH3)2)CpCl2 + HCl (Cp is cyclopentadienyl, C5H5)", "note": "Its own record has doubts.", "ωB97M-V": -13.3, "PW6B95-D3(BJ)": -16.5, "PBE0-D3(BJ)": -12.2, "r²SCAN-D4": -12.7}, {"member": "HfI4 + Si(OH)(CH3)(OSiH3)2 → Hf(OSi(CH3)(OSiH3)2)I3 + HI", "note": "The highest saddle is also held by another of the model's groups (Hf–O 2.31 Å, order 0.32). Unless that is a neighbouring group of the site itself, a surface may not offer it, so the saddle may lie too low. Its own record has other doubts.", "ωB97M-V": -26.8, "PW6B95-D3(BJ)": -31.5, "PBE0-D3(BJ)": -23.7, "r²SCAN-D4": -15.9}, {"member": "MoCl5 + Si(OH)(CH3)(OSiH3)2 → Mo(OSi(CH3)(OSiH3)2)Cl4 + HCl", "note": "Its own record has doubts.", "ωB97M-V": -12.2, "PW6B95-D3(BJ)": -16.7, "PBE0-D3(BJ)": -16.3, "r²SCAN-D4": -17.7}, {"member": "MoH2Cp2 + Si(OH)(CH3)(OSiH3)2 → MoH(OSi(CH3)(OSiH3)2)Cp2 + H2 (Cp is cyclopentadienyl, C5H5)", "ωB97M-V": 161.5, "PW6B95-D3(BJ)": 152.3, "PBE0-D3(BJ)": 164.1, "r²SCAN-D4": 153.4}, {"member": "MoO2Br2 + Si(OH)(CH3)(OSiH3)2 → MoO2(OSi(CH3)(OSiH3)2)Br + HBr", "ωB97M-V": 23.5, "PW6B95-D3(BJ)": 19.1, "PBE0-D3(BJ)": 18.8, "r²SCAN-D4": 16.7}, {"member": "MoOCl4 + Si(OH)(CH3)(OSiH3)2 → MoO(OSi(CH3)(OSiH3)2)Cl3 + HCl", "ωB97M-V": -5.1, "PW6B95-D3(BJ)": -8.0, "PBE0-D3(BJ)": -7.1, "r²SCAN-D4": -8.4}, {"member": "MoOF4 + Si(OH)(CH3)(OSiH3)2 → MoO(OSi(CH3)(OSiH3)2)F3 + HF", "ωB97M-V": -0.4, "PW6B95-D3(BJ)": -2.9, "PBE0-D3(BJ)": -2.1, "r²SCAN-D4": -5.6}, {"member": "Ru(C2H5)Cp(CO)2 + Si(OH)(CH3)(OSiH3)2 → Ru(OSi(CH3)(OSiH3)2)Cp(CO)2 + C2H6 (Cp is cyclopentadienyl, C5H5)", "note": "Its own record has doubts.", "ωB97M-V": 123.3, "PW6B95-D3(BJ)": 127.4, "PBE0-D3(BJ)": 129.1, "r²SCAN-D4": 128.7}, {"member": "Si(CH3)2(N(CH3)2)2 + Si(OH)(CH3)(OSiH3)2 → Si(CH3)(OSiH3)2(OSi(CH3)2(N(CH3)2)) + HN(CH3)2", "note": "Its own record has doubts.", "ωB97M-V": 23.4, "PW6B95-D3(BJ)": 22.9, "PBE0-D3(BJ)": 25.9, "r²SCAN-D4": 25.7}, {"member": "Si(CH3)3(N(CH3)2) + Si(OH)(CH3)(OSiH3)2 → Si(CH3)(OSiH3)2(OSi(CH3)3) + HN(CH3)2", "note": "Its own record has doubts.", "ωB97M-V": 23.3, "PW6B95-D3(BJ)": 23.7, "PBE0-D3(BJ)": 23.4, "r²SCAN-D4": 23.7}, {"member": "Si(CH3)3(NHSi(CH3)3) + Si(OH)(CH3)(OSiH3)2 → Si(CH3)(OSiH3)2(OSi(CH3)3) + Si(CH3)3(NH2)", "ωB97M-V": 57.5, "PW6B95-D3(BJ)": 57.1, "PBE0-D3(BJ)": 54.8, "r²SCAN-D4": 56.5}, {"member": "Si(CH3)3(OCH3) + Si(OH)(CH3)(OSiH3)2 → Si(CH3)(OSiH3)2(OSi(CH3)3) + CH3OH", "ωB97M-V": 89.9, "PW6B95-D3(BJ)": 89.1, "PBE0-D3(BJ)": 88.6, "r²SCAN-D4": 88.3}, {"member": "Si(OCH3)3(CH2CH2CH3) + Si(OH)(CH3)(OSiH3)2 → Si(CH3)(OSiH3)2(OSi(OCH3)2(CH2CH2CH3)) + CH3OH", "ωB97M-V": 48.1, "PW6B95-D3(BJ)": 45.2, "PBE0-D3(BJ)": 48.1, "r²SCAN-D4": 45.8}, {"member": "SiCl(CH3)3 + Si(OH)(CH3)(OSiH3)2 → Si(CH3)(OSiH3)2(OSi(CH3)3) + HCl", "ωB97M-V": 94.2, "PW6B95-D3(BJ)": 91.6, "PBE0-D3(BJ)": 93.6, "r²SCAN-D4": 95.3}, {"member": "SiCl3(CH2CH2CH3) + Si(OH)(CH3)(OSiH3)2 → Si(CH3)(OSiH3)2(OSiCl2(CH2CH2CH3)) + HCl", "note": "Its own record has doubts.", "ωB97M-V": 42.0, "PW6B95-D3(BJ)": 37.5, "PBE0-D3(BJ)": 40.4, "r²SCAN-D4": 43.3}, {"member": "WCl5 + Si(OH)(CH3)(OSiH3)2 → W(OSi(CH3)(OSiH3)2)Cl4 + HCl", "note": "Its own record has doubts.", "ωB97M-V": -25.6, "PW6B95-D3(BJ)": -28.3, "PBE0-D3(BJ)": -27.2, "r²SCAN-D4": -27.0}, {"member": "WF6 + Si(OH)(CH3)(OSiH3)2 → W(OSi(CH3)(OSiH3)2)F5 + HF", "ωB97M-V": 45.2, "PW6B95-D3(BJ)": 40.2, "PBE0-D3(BJ)": 46.9, "r²SCAN-D4": 38.8}], "agreement": {"margin": 4.0, "all methods": {"on_each_member's_sign": {"agree": 26, "disagree": 0, "too_close_to_tell": 3}, "on_each_pair's_order": {"agree": 364, "disagree": 9, "too_close_to_tell": 33}}, "PW6B95-D3(BJ) against ωB97M-V": {"on_each_member's_sign": {"agree": 26, "disagree": 0, "too_close_to_tell": 3}, "on_each_pair's_order": {"agree": 377, "disagree": 1, "too_close_to_tell": 28}, "mean_difference": -2.57, "mean_absolute_difference_as_percent_of_the_mean_size": 8.5, "mean_absolute_difference_in_changes_between_members_as_percent_of_their_mean_size": 7.5}, "PBE0-D3(BJ) against ωB97M-V": {"on_each_member's_sign": {"agree": 26, "disagree": 0, "too_close_to_tell": 3}, "on_each_pair's_order": {"agree": 376, "disagree": 0, "too_close_to_tell": 30}, "mean_difference": -1.62, "mean_absolute_difference_as_percent_of_the_mean_size": 8.4, "mean_absolute_difference_in_changes_between_members_as_percent_of_their_mean_size": 8.2}, "r²SCAN-D4 against ωB97M-V": {"on_each_member's_sign": {"agree": 26, "disagree": 0, "too_close_to_tell": 3}, "on_each_pair's_order": {"agree": 371, "disagree": 3, "too_close_to_tell": 32}, "mean_difference": -4.07, "mean_absolute_difference_as_percent_of_the_mean_size": 14.7, "mean_absolute_difference_in_changes_between_members_as_percent_of_their_mean_size": 14.0}}}]}